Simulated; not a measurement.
{"property": "how strain changes a point defect's energies", "host": "wurtzite ZnO", "formula": "ZnO", "defect": "N on a site of O paired with Na on a site of Zn", "symbol": "N_O–Na_Zn", "method": "Plane-wave PAW DFT, in a supercell of 300 sites with one k-point at Γ, Gaussian smearing of 0.01 eV and no symmetry, at 0 K and without vibrations, dispersion or spin–orbit coupling. Each charge starts from its own lowest site, structure and spin, which a search of many sites, rebonded shapes and random moves had found in r²SCAN and HSE06, without strain and with an older build. HSE06 relaxed the atoms to 0.005 eV/Å without strain, and to 0.01 at each strain of the series. DD-r²SCAN and r²SCAN each moved the atoms again, without strain. Each method has its own lattice and elastic constants, and its cutoff's middle is 510 eV in HSE06, 570 eV in DD-r²SCAN and 570 eV in r²SCAN. DD-r²SCAN is a dielectric-dependent global hybrid on r²SCAN, whose 23.1% of exact exchange is the inverse of r²SCAN's optical permittivity. Each relaxed cell was searched for lower electronic states, with an open shell's net spin held. A strained one starts from the unstrained structure and magnetic order, so another form may come lower under strain. Dipoles come from the stress less the perfect supercell's, averaged over the defect's own symmetry. Charged formation energies have Kumagai and Oba's correction, with r²SCAN's static permittivity and its slope in the strain. Their dipoles take the band edge's own slope, in place of the program's estimated offset.", "known_error": "Against measurements, and as a share of their mean size, HSE06 missed the volumes of 12 dopants in Si, Ge, GaAs and diamond by 20% on average, the pressure shifts of 16 levels in Si, Ge, GaAs and InP by 19%, and the traceless dipoles of 6 defects in Si and diamond by 26%, with every clear sign right. Most of those levels' shifts are largely the band's own. No other host was checked, and so no oxide or nitride.", "definitions": "Strain and stress are positive in tension. The conventional cell's a lies along x and its b in the plane of x and y, and tensors are listed as xx, yy, zz, yz, xz and xy. The elastic dipole is minus the formation energy's slope in the strain, with the atoms' chemical potentials fixed. The relaxation volume is that energy's slope in the pressure, where 1 Å³ is 6.24 meV/GPa. It's the crystal's change of volume at a fixed number of sites. An atom's listed neighbours are only its nearest, and may leave out bonds that are over about a tenth longer. A charged defect's values depend on where its electrons go, and have the Fermi level tied to the valence band's top unless they name the conduction band. Where a strain splits either edge, dipoles and slopes take its mean, while the series takes the highest valence state and the lowest conduction one. Under biaxial strain the crystal is a film on the named plane with a free face, and under uniaxial stress a bar along the named direction with free sides, both by linear elasticity. Slopes are for the printed orientation under each equivalent plane or direction. The series takes at each sign the one that lowers the energy most, as if the defect could turn. Each charge is oriented and turned by itself, so the difference of two charges' printed slopes needn't be a level's. The values hold only for the printed form and its copies under the host's symmetry. Any form on an unlike site or along an unlike bond (basal instead of along c, or the reverse) wasn't strained, though it can lie close in energy and have slopes of the other sign.", "notes": ["By the search it can also take the charge +4, at which it wasn't strained."], "host_crystal": {"space_group": "P6_3mc", "a_b_c_Å": {"HSE06": [3.249, 3.249, 5.221], "DD-r²SCAN": [3.226, 3.226, 5.176], "r²SCAN": [3.236, 3.236, 5.211]}, "volume_per_atom_Å3": {"HSE06": 11.94, "DD-r²SCAN": 11.66, "r²SCAN": 11.81}, "bulk_modulus_GPa": {"HSE06": 145, "DD-r²SCAN": 158, "r²SCAN": 150}, "elastic_constants_in_HSE06_GPa": {"C11": 213, "C12": 121, "C13": 105, "C33": 219, "C44": 43, "C66": 46}, "band_gap_eV": {"HSE06": 2.52, "DD-r²SCAN": 3.41, "r²SCAN": 1.26}, "gap_under_pressure_meV_per_GPa": {"HSE06": 16.1, "DD-r²SCAN": 15.4, "r²SCAN": 10.3}, "dipole_to_add_per_unit_charge_for_the_conduction_band_in_HSE06_eV": [1.6, 1.6, 3.6, 0.0, 0.0, 0.0]}, "states": [{"charge": 2, "net_spin_μB": 2, "structure_in_HSE06": {"point_group_within_0.04_Å": "1", "in_words": "One N has 1 O at 1.24 Å and 2 Zn at 2.09 to 2.12 Å, and lies 0.41 Å from a site of O, which in the perfect crystal has 4 neighbours at a mean 1.98 Å. One Na has 3 O at 2.13 to 2.21 Å and 4 Zn at 2.89 to 3.09 Å, and lies 0.70 Å from a site of Zn, which in the perfect crystal has 4 neighbours at a mean 1.98 Å. One O lies between the sites, with 1 N at 1.24 Å. A site of O, which in the perfect crystal has 4 neighbours at a mean 1.98 Å, is empty, with 1 Na at 1.70 Å and 3 Zn at 2.54 to 2.61 Å from its middle. The host's other largest moves are Zn by 0.62 Å, Zn by 0.58 Å, Zn by 0.57 Å and Zn by 0.45 Å. The largest moments, in μB, are 1.05 on N and 0.62 on O.", "nearest_atoms_Å": ["O -0.18 0.99 0.06", "N 0.85 1.43 -0.46", "Na 0.41 -1.08 0.59", "Zn 2.39 2.48 0.50", "Zn -1.45 2.57 0.62", "Zn 0.61 1.49 -2.56", "O 2.31 -1.47 -0.27", "O 0.52 -0.44 2.65", "Zn -3.17 -0.16 0.64", "Zn -1.11 -3.77 0.61", "Zn -1.07 -1.34 -2.80", "Zn 2.29 -3.27 0.44", "Zn -1.10 -1.33 3.18", "Zn 2.18 -1.34 3.10"]}, "Bader_charges_and_volumes_in_HSE06": "N -0.14 e and 12.2 Å³; Na +0.87 e and 9.1 Å³; O -0.65 e and 13.1 Å³; the perfect host's O -1.31 e and 13.4 Å³; the perfect host's Zn +1.31 e and 10.4 Å³", "elastic_dipole_eV": {"HSE06": [26.7, 22.8, 21.6, 0.5, -1.2, -0.8], "DD-r²SCAN": [27.6, 23.4, 22.0, 0.6, -1.0, -0.6], "r²SCAN": [26.5, 22.7, 21.7, 0.5, -1.1, -0.5]}, "relaxation_volume_Å3": {"HSE06": 26.1, "DD-r²SCAN": 24.6, "r²SCAN": 25.2}, "relaxation_volume_with_the_Fermi_level_at_the_conduction_band_Å3": {"HSE06": 31.3, "DD-r²SCAN": 29.5, "r²SCAN": 28.5}, "slopes_of_the_formation_energy": {"meV_per_%_of_biaxial_strain": {"(0 0 1)": {"HSE06": -287, "DD-r²SCAN": -285, "r²SCAN": -272}}, "meV_per_%_of_strain_under_uniaxial_stress": {"[1 0 0]": {"HSE06": -109, "DD-r²SCAN": -108, "r²SCAN": -100}, "[1 1 0]": {"HSE06": -57, "DD-r²SCAN": -55, "r²SCAN": -51}, "[0 1 0]": {"HSE06": -76, "DD-r²SCAN": -70, "r²SCAN": -64}}}}, {"charge": -1, "net_spin_μB": 1, "structure_in_HSE06": {"point_group_within_0.04_Å": "3m", "in_words": "One Na has 3 O at 2.18 Å and 1 N at 2.32 Å, and lies on a site of Zn, which in the perfect crystal has 4 neighbours at a mean 1.98 Å. One N has 3 Zn at 1.94 Å and 1 Na at 2.32 Å, and lies 0.29 Å from a site of O, which in the perfect crystal has 4 neighbours at a mean 1.98 Å. The largest moments, in μB, are 0.77 on N.", "nearest_atoms_Å": ["Na 0.00 0.00 -1.16", "N 0.00 0.00 1.16", "Zn 1.65 0.95 1.49", "Zn -1.65 0.95 1.49", "Zn 0.00 -1.91 1.49", "O 1.80 1.04 -1.80", "O -1.80 1.04 -1.80", "O 0.00 -2.08 -1.80"]}, "Bader_charges_and_volumes_in_HSE06": "Na +0.86 e and 7.9 Å³; N -1.18 e and 15.5 Å³", "elastic_dipole_eV": {"HSE06": [6.8, 6.8, 4.8, 0.0, 0.0, 0.0], "DD-r²SCAN": [7.0, 7.0, 4.7, 0.0, 0.0, 0.0], "r²SCAN": [6.1, 6.1, 3.8, 0.0, 0.0, 0.0]}, "relaxation_volume_Å3": {"HSE06": 6.7, "DD-r²SCAN": 6.3, "r²SCAN": 5.7}, "relaxation_volume_with_the_Fermi_level_at_the_conduction_band_Å3": {"HSE06": 4.1, "DD-r²SCAN": 3.8, "r²SCAN": 4.0}, "slopes_of_the_formation_energy": {"meV_per_%_of_biaxial_strain": {"(0 0 1)": {"HSE06": -90, "DD-r²SCAN": -92, "r²SCAN": -82}}, "meV_per_%_of_strain_under_uniaxial_stress": {"[1 0 0], [1 1 0], [0 1 0]": {"HSE06": -25, "DD-r²SCAN": -25, "r²SCAN": -22}}}}], "levels": [{"transition": "(+2/-1)", "notes": ["These charges' lowest forms are different centres, on unlike sites, along unlike axes or with their parts exchanged. So this level and its shifts hold only if the defect can move from one to the other."], "above_the_valence_band_eV": {"HSE06": 1.09, "DD-r²SCAN": 1.36, "r²SCAN": 0.05}, "growth_of_its_distance_from_the_valence_band_meV_per_GPa": {"HSE06": -40, "DD-r²SCAN": -38, "r²SCAN": -41}, "growth_of_its_distance_from_the_conduction_band_meV_per_GPa": {"HSE06": 56, "DD-r²SCAN": 53, "r²SCAN": 51}}], "agreement_of_the_methods": "Each of the defect's volumes and slopes has 3 methods. Of the 12 that aren't close to zero, they agree on every sign, and their range is a median 9% of the largest size. They agree on the order of the charges' volumes.", "series_in_HSE06": {"hydrostatic_pressure": {"volume_change_%": [-1.5, 0.0, 1.5], "pressure_GPa": [2.25, 0.0, -2.1], "band_gap_eV": [2.559, 2.524, 2.489], "charge_+2": {"change_in_formation_energy_meV": [346, 0, -353], "the_same_at_the_conduction_band_meV": [416, 0, -423], "mean_distance_from_N_to_its_1_nearest_O_Å": [1.237, 1.238, 1.238], "mean_distance_from_Na_to_its_3_nearest_O_Å": [2.163, 2.168, 2.174]}, "charge_-1": {"change_in_formation_energy_meV": [89, 0, -93], "mean_distance_from_Na_to_its_3_nearest_O_Å": [2.161, 2.176, 2.192], "mean_distance_from_N_to_its_3_nearest_Zn_Å": [1.928, 1.936, 1.944]}, "(+2/-1)_between_different_centres_above_the_valence_band_eV": [1.003, 1.088, 1.175]}, "biaxial_strain_on_(0 0 1)": {"strain_%": [-2.0, -1.0, 0.0, 1.0, 2.0], "stress_GPa": [-4.88, -2.39, 0.0, 2.27, 4.43], "volume_change_per_unit_strain": 1.04, "band_gap_eV": [2.508, 2.519, 2.524, 2.523, 2.516], "rise_of_the_valence_top_beyond_its_mean_slope_meV": [2, 1, 0, 1, 3], "charge_+2": {"change_in_formation_energy_meV": [516, 272, 0, -300, -623], "the_same_at_the_conduction_band_meV": [484, 262, 0, -302, -639], "mean_distance_from_N_to_its_1_nearest_O_Å": [1.237, 1.237, 1.238, 1.238, 1.238], "mean_distance_from_Na_to_its_3_nearest_O_Å": [2.157, 2.163, 2.168, 2.175, 2.182]}, "charge_-1": {"change_in_formation_energy_meV": [168, 87, 0, -92, -189], "mean_distance_from_Na_to_its_3_nearest_O_Å": [2.156, 2.165, 2.176, 2.189, 2.203], "mean_distance_from_N_to_its_3_nearest_Zn_Å": [1.917, 1.927, 1.936, 1.946, 1.956]}, "(+2/-1)_between_different_centres_above_the_valence_band_eV": [0.972, 1.026, 1.088, 1.157, 1.233]}, "uniaxial_stress_along_[1 0 0]_unless_another_is_named": {"strain_%": [-1.0, 0.0, 1.0], "stress_GPa": [-1.33, 0.0, 1.3], "volume_change_per_unit_strain": 0.29, "band_gap_eV": [2.506, 2.524, 2.507], "rise_of_the_valence_top_beyond_its_mean_slope_meV": [17, 0, 16], "charge_+2": {"direction": ["[1 1 0]", null, "[1 0 0]"], "change_in_formation_energy_meV": [87, 0, -80], "the_same_at_the_conduction_band_meV": [51, 0, -115], "mean_distance_from_N_to_its_1_nearest_O_Å": [1.238, 1.238, 1.238], "mean_distance_from_Na_to_its_3_nearest_O_Å": [2.168, 2.168, 2.172]}, "charge_-1": {"change_in_formation_energy_meV": [7, 0, -43], "mean_distance_from_Na_to_its_3_nearest_O_Å": [2.173, 2.176, 2.18], "mean_distance_from_N_to_its_3_nearest_Zn_Å": [1.933, 1.936, 1.939]}, "(+2/-1)_between_different_centres_above_the_valence_band_eV": [1.061, 1.088, 1.101]}}, "run_times": ["HSE06 relaxation and search for lower states of the perfect supercell, in the DFT code (300 atoms): 42 s on one H200.", "HSE06 relaxation and search for lower states, in the DFT code, 2 runs (300 atoms): 52 to 57 s each on one H100.", "HSE06 relaxations and searches for lower states under strain of the perfect supercell, in the DFT code, 4 runs (300 atoms): 83 to 149 s each on one H200.", "HSE06 relaxations and searches for lower states under strain, in the DFT code, 2 runs (300 atoms): 334 to 336 s each on one H100.", "DD-r²SCAN relaxation and search for lower states of the perfect supercell, in the DFT code (300 atoms): 66 s on one H200.", "DD-r²SCAN relaxation and search for lower states, in the DFT code, 2 runs (300 atoms): 72 to 73 s each on one H100.", "r²SCAN relaxation and search for lower states of the perfect supercell, in the DFT code (300 atoms): 86 s on 32 vCPUs (AMD EPYC).", "r²SCAN relaxation and search for lower states, in the DFT code, 2 runs (300 atoms): 175 to 242 s each on 32 vCPUs (AMD EPYC, AMD EPYC 9755)."]}